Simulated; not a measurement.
{"formula": "Rb2TaPo3O12", "space_group": "R-3m", "property": "Bader charges", "method": {"name": "r²SCAN, with Bader's analysis of the density", "program": "our DFT code", "known_error": "In our tests on over 100 crystals, our DFT code's and VASP's mean charges of an element differed by 0.01 e in the median, and by about 0.3 e at most, in perchlorates, where our DFT code's match a calculation with all the electrons."}, "notes": ["Sites are numbered by element in the order of the structure's list, and are given only where an element's atoms differ by 0.05 e or more.", "A Bader charge is not an oxidation state: in a salt it's usually smaller, and in an alloy it also counts how the atoms share the space.", "Our own script averages the atoms' charges, and gives any maximum of the density on a bond between two like atoms of a non-metal or metalloid to those atoms.", "Electrons between the atoms, as in an electride, count as an atom's unless the density has a maximum there.", "The values leave out spin–orbit coupling.", "The remaining notes are on the crystal's structure and ground state.", "Nearly all the compounds of Po from which the hull is built are copies of like elements' compounds, so a missing competing phase is likelier than usual."], "structure": {"cell": {"a": 7.621, "c": 18.358}, "sites": [["Rb", "6c", 0, 0, 0.3673], ["Ta", "3a", 0, 0, 0], ["Po", "9d", 0.5, 0, 0.5], ["O", "18h", 0.1246, 0.8754, 0.9406], ["O", "18h", 0.1317, 0.8683, 0.195]], "relaxed_in": "r²SCAN", "starting_structure": "a guess, made by putting other elements into another crystal's structure, with its cell estimated from like compounds, by learned potentials and a fit to DFT's volumes"}, "values": {"mean_charges_e": {"Rb": 0.92, "Ta": 3.04, "Po": 2.95, "O": -1.15}, "charges_of_unlike_sites_e": {"O1": -1.17, "O2": -1.12}, "mean_basin_volumes_Å3": {"Rb": 30.7, "Ta": 9.0, "Po": 12.3, "O": 16.5}}, "ground_state": {"method": "r²SCAN", "program": "our DFT code", "energy_above_hull_meV_per_atom": 65, "magnetic_order": "none"}, "notes_on_the_results": {"notes": ["The remaining notes are on the crystal's structure and ground state.", "The ground state's Fermi level lies about 0.9 eV above a gap of about 0.4 eV, with 1 electron between them for every 18 atoms."]}, "run_times": {"this_property": ["Our DFT code, r²SCAN single point with Bader charges (18 atoms, 7×7×7 k-mesh): 17 s on 16 vCPUs (Intel Xeon)."]}}